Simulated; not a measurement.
{"formula": "La11Cu4Si6", "space_group": "C2/m", "property": "Bader charges", "method": {"name": "r²SCAN, with Bader's analysis of the density", "program": "our DFT code", "known_error": "In our tests on over 100 crystals, our DFT code's and VASP's mean charges of an element differed by 0.01 e in the median, and by about 0.3 e at most, in perchlorates, where our DFT code's match a calculation with all the electrons."}, "notes": ["Sites are numbered by element in the order of the structure's list, and are given only where an element's atoms differ by 0.05 e or more.", "A Bader charge is not an oxidation state: in a salt it's usually smaller, and in an alloy it also counts how the atoms share the space.", "Our own script averages the atoms' charges, and gives any maximum of the density on a bond between two like atoms of a non-metal or metalloid to those atoms.", "Electrons between the atoms, as in an electride, count as an atom's unless the density has a maximum there."], "caution": "The crystal's structure or ground state is in some doubt; see the notes after the results.", "values": {"mean_charges_e": {"La": 1.22, "Cu": -0.77, "Si": -1.73}, "charges_of_unlike_sites_e": {"La1": 0.87, "La2": 1.27, "La3": 1.26, "La4": 1.36, "La5": 1.13, "La6": 1.26, "Si1": -1.74, "Si2": -1.48, "Si3": -1.96}, "mean_basin_volumes_Å3": {"La": 26.0, "Cu": 19.3, "Si": 32.3}}, "structure": {"cell": {"a": 18.576, "b": 4.373, "c": 14.185, "beta": 104.9}, "sites": [["La", "2a", 0, 0, 0], ["La", "4i", 0.0986, 0, 0.2825], ["La", "4i", 0.1405, 0, 0.8495], ["La", "4i", 0.2199, 0, 0.6034], ["La", "4i", 0.3407, 0, 0.8949], ["La", "4i", 0.4509, 0, 0.3683], ["Cu", "4i", 0.0617, 0, 0.4785], ["Cu", "4i", 0.2482, 0, 0.0469], ["Si", "4i", 0.2638, 0, 0.2318], ["Si", "4i", 0.3739, 0, 0.5461], ["Si", "4i", 0.4883, 0, 0.1542]], "relaxed_in": "r²SCAN", "starting_structure": "a guess, made by putting other elements into another crystal's structure, and relaxing or resizing it with learned potentials"}, "ground_state": {"method": "r²SCAN", "program": "our DFT code", "energy_above_hull_meV_per_atom": 0, "magnetic_order": "ferrimagnetic", "kind_of_order_is_decided_in_this_method": false}, "notes_on_the_results": {"notes": ["The remaining notes are on the crystal's structure and ground state.", "The magnetic order is undecided, since the lowest states are too close to rank with confidence. DFT often gives a metal weak moments that the real one lacks, so this one's may not be real.", "In its magnetic order, a distortion shifts atoms by up to 0.01 Å, which is averaged out in the structure that is given."]}, "run_times": {"this_property": ["Our DFT code, r²SCAN single point with Bader charges, with its SCF unconverged (21 atoms, 192 k-points, spin-polarised): 7.8 min on 16 vCPUs (AMD EPYC).", "Our DFT code, r²SCAN single point with Bader charges (21 atoms, 192 k-points, spin-polarised): 12 min on 32 vCPUs (AMD EPYC).", "Together these used 8.6 vCPU-hours."]}}